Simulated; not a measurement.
{"formula": "Mg2Ag5In5", "space_group": "Pmmm", "property": "Bader charges", "method": {"name": "r²SCAN, with Bader's analysis of the density", "program": "our DFT code", "known_error": "In our tests on over 100 crystals, our DFT code's and VASP's mean charges of an element differed by 0.01 e in the median, and by about 0.3 e at most, in perchlorates, where our DFT code's match a calculation with all the electrons."}, "notes": ["Sites are numbered by element in the order of the structure's list, and are given only where an element's atoms differ by 0.05 e or more.", "A Bader charge is not an oxidation state: in a salt it's usually smaller, and in an alloy it also counts how the atoms share the space.", "Our own script averages the atoms' charges, and gives any maximum of the density on a bond between two like atoms of a non-metal or metalloid to those atoms.", "Electrons between the atoms, as in an electride, count as an atom's unless the density has a maximum there."], "structure": {"cell": {"a": 4.648, "b": 6.225, "c": 9.401}, "sites": [["Mg", "1a", 0, 0, 0], ["Mg", "1g", 0, 0.5, 0.5], ["Ag", "1d", 0.5, 0, 0.5], ["Ag", "2q", 0, 0, 0.312], ["Ag", "2r", 0, 0.5, 0.184], ["In", "1f", 0.5, 0.5, 0], ["In", "4v", 0.5, 0.2557, 0.2666]], "relaxed_in": "r²SCAN", "starting_structure": "a guess, made by putting other elements into a known structure and scaling its cell"}, "values": {"mean_charges_e": {"Mg": 1.38, "Ag": -0.57, "In": 0.02}, "charges_of_unlike_sites_e": {"Mg1": 1.33, "Mg2": 1.44, "Ag1": -0.38, "Ag2": -0.62, "Ag3": -0.63, "In1": -0.06, "In2": 0.04}, "mean_basin_volumes_Å3": {"Mg": 11.8, "Ag": 24.5, "In": 25.2}}, "ground_state": {"method": "r²SCAN", "program": "our DFT code", "energy_above_hull_meV_per_atom": 206, "magnetic_order": "none"}, "run_times": {"this_property": ["Our DFT code, r²SCAN single point with Bader charges (12 atoms, 336 k-points): 15 s on 16 vCPUs (AMD EPYC)."]}}